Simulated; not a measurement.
{"material": "R-3c TeO₃(0001) on P6₃/mmc MoTe₂(0001)", "family": "junctions of semiconductors and insulators", "design": {"substrate": "MoTe2", "film": "TeO3", "fit": 1}, "method": "One abrupt interface between two stoichiometric slabs in vacuum, at 0 K, with the film strained to the substrate. Indices are on the axes of each space group's standard setting. Each crystal was relaxed beforehand in r²SCAN+rVV10 in VASP. The learned potential PET-MAD ranked its faces and endings, and with D3 chose the arrangement, and but for magnetic metals and some other magnets set the film's thinning and inner displacements and each slab's far face, which DFT holds as they are. r²SCAN+rVV10 in our DFT code (PAW, 480 eV, dipole correction) relaxed up to 6 Å on each side of the interface, and the same atoms of each slab alone, for up to three pairs of endings. The values are those of the pair with the highest work of separation less the cost of its two cuts, which is the potential's less what the bare slabs gain in DFT. Band edges are those of the unstrained bulk crystals in HSE06, plus any spin–orbit shift from r²SCAN in VASP, lined up by the atoms' potentials in each slab's middle, and followed to the interface along any field there.", "check_against_measurements": {"summary": "The valence offsets were compared with published measurements on 103 pairs, whatever face was measured, and the conduction offsets on 40, many of them derived from measured gaps. They were 0.91 and 0.93 eV off (root mean square). Half of the valence offsets were within 0.38 eV, but 19 missed by over 1 eV, and the worst by 3.9 eV. Sorted afterwards, those with a face that is said to be made neutral by a partly filled plane, or with a warning of a field, did no better than predicting no change, and those with a gap of over 6 eV were about 1.2 eV off. The work and the dipole are unchecked. About a fifth of the library was added after this comparison: most of its magnets, ordered alloys and semimetals, every crystal of over 24 atoms, and those with Pr, Nd or a noble gas.", "properties": {"valence offset": {"bar": "missed, with a mean error in a change of 0.92 eV, against a bar of 0.35 and 1.76 for predicting no change", "least_change_taken_as_resolved": "0.95 eV"}, "conduction offset": {"bar": "missed, with a mean error in a change of 0.70 eV, against a bar of 0.35 and 1.42 for predicting no change", "least_change_taken_as_resolved": "0.95 eV"}}}, "known_limit": "Our DFT code often warns that a k-mesh, which is shifted off Γ, lacks the crystal's symmetry. For 107 bulk crystals with that warning, the HSE06 gaps were within 0.1 eV of VASP's. Its effect on the slabs is untested.", "warnings": ["Nothing tests how far the two crystals would react in time, or whether this interface could be grown. Other faces, endings or oxygen contents can give very different values."], "caution": "Some of these results are doubtful; see the notes after them.", "substrate": {"formula": "MoTe2", "space_group": "P6_3/mmc", "lattice_lengths_A": [3.546, 3.546, 14.239], "face": "(0001)", "cells_in_the_ending": 1, "outer_planes_before_relaxing": "Te, Mo at 1.8 Å", "on_the_relaxed_bare_face": "each element's outermost atom lies at a depth of 0.0 Å for Te and 1.8 Å for Mo", "hse06_gap_eV": 1.21, "r2scan_rvv10_gap_without_spin_orbit_coupling_eV": 0.9, "spin_orbit_coupling_included": true, "bare_ionisation_energy_eV": 5.14, "bare_electron_affinity_eV": 3.93}, "film": {"formula": "TeO3", "space_group": "R-3c", "lattice_lengths_A": [4.883, 4.883, 13.041], "face": "(0001)", "cells_in_the_ending": 2, "outer_planes_before_relaxing": "O₃, Te₂ at 1.1 Å, O₆ at 2.2 Å", "on_the_relaxed_bare_face": "each element's outermost atom lies at a depth of 0.0 Å for O and 1.4 Å for Te", "note": "The lattice lengths are the unstrained crystal's, and the bare levels the strained film's.", "hse06_gap_eV": 3.15, "r2scan_rvv10_gap_without_spin_orbit_coupling_eV": 2.13, "spin_orbit_coupling_included": true, "bare_ionisation_energy_eV": 11.32, "bare_electron_affinity_eV": 8.17}, "fit": "4 cells of TeO₃(0001) on 7 of MoTe₂(0001), with [2-1-10] along [5-4-10], in 76.2 Å² and 228 atoms; the film is strained by −3.9% and −3.9% in the plane and +1.8% along its normal", "values": {"valence_offset_eV": -2.87, "conduction_offset_eV": -0.93, "work_of_separation_J_per_m2": 1.24, "shortest_distance_across_A": 1.9, "interface_dipole_eV": 3.31, "alignment": "staggered (type II), with the lower conduction edge in TeO₃ and the higher valence edge in MoTe₂"}, "standard_errors": {"valence_offset_eV": 0.2, "conduction_offset_eV": 0.2, "interface_dipole_eV": 0.2}, "definitions": {"valence_offset_eV": "The film's valence edge less the substrate's.", "conduction_offset_eV": "The film's conduction edge less the substrate's.", "work_of_separation_J_per_m2": "The energy to part the interface into two relaxed slabs, with the film still strained.", "shortest_distance_across_A": "The shortest distance between an atom of the substrate and one of the film.", "interface_dipole_eV": "How far joining raises the film's levels against the substrate's, from where a common vacuum level puts them.", "standard_errors": "Rough allowances for tied endings, a field in a slab, charge in r²SCAN's bands or a semimetal's gap on the k-mesh. They aren't statistical, and leave out the method's own error."}, "search": ["the learned potential PET-MAD, with D3's dispersion, relaxed 64 placings of 2 pairs of endings, and has a work of separation of 1.40 J/m² for this one", "MoTe₂ ends, before relaxing and in one cell of its face, in Te, Mo at 1.8 Å", "TeO₃(0001) is made neutral by a partly filled outer plane, and ends, before relaxing and in 2 cells of its face, in O₃, Te₂ at 1.1 Å, O₆ at 2.2 Å"], "other_endings": [], "bonding": "shortest distance across 1.90 Å (O–Te, the film's atom first); contacts within 1.17 times their covalent radii and 0.7 Å of both atoms' shortest: O–Te 3.9 per nm² at 1.90–2.15 Å", "structure": {"cell_A": [[-1.773, 9.212, 0.0], [-7.092, -6.142, 0.0], [0.0, 0.0, 61.44]], "symbols": "Te Mo Te Te Mo Te Te Mo Te Te Mo Te Te Mo Te Te Mo Te Te Mo Te Te Mo Te Te Mo Te Te Mo Te Te Mo Te Te Mo Te Te Mo Te Te Mo Te Te Mo Te Te Mo Te Te Mo Te Te Mo Te Te Mo Te Te Mo Te Te Mo Te Te Mo Te Te Mo Te Te Mo Te Te Mo Te Te Mo Te Te Mo Te Te Mo Te O O O Te Te O O O O O O Te Te O O O O O O Te Te O O O O O O Te Te O O O O O O Te Te O O O O O O Te Te O O O O O O Te Te O O O O O O Te Te O O O O O O Te Te O O O O O O Te Te O O O O O O Te Te O O O O O O Te Te O O O O O O Te Te O O O O O O Te Te O O O O O O Te Te O O O O O O Te Te O O O O O O Te Te O O O O O O Te Te O O O", "substrate_atoms": 84, "positions_from_the_learned_potential_A": [[-3.55, -2.05, 6.97], [-5.33, -1.02, 8.76], [-3.55, -2.05, 10.55], [-5.32, -1.02, 14.03], [-3.55, -2.05, 15.83], [-5.32, -1.02, 17.62], [-3.55, -2.05, 21.15], [-5.32, -1.02, 22.95], [-3.55, -2.05, 24.74], [-5.4, -1.19, 28.2], [-3.6, -2.18, 30.0], [-5.41, -1.15, 31.76], [-5.32, 1.02, 6.97], [-7.1, 2.05, 8.76], [-5.32, 1.02, 10.55], [-7.09, 2.05, 14.03], [-5.32, 1.02, 15.83], [-7.09, 2.05, 17.62], [-5.32, 1.02, 21.15], [-7.09, 2.05, 22.95], [-5.32, 1.02, 24.74], [-7.17, 1.93, 28.21], [-5.43, 0.86, 29.97], [-7.13, 1.93, 31.76], [-1.78, 1.02, 6.97], [-3.55, 2.05, 8.76], [-1.78, 1.02, 10.55], [-3.55, 2.05, 14.03], [-1.77, 1.02, 15.83], [-3.55, 2.05, 17.62], [-1.77, 1.02, 21.15], [-3.55, 2.05, 22.95], [-1.77, 1.02, 24.74], [-3.55, 1.9, 28.31], [-1.72, 0.83, 30.11], [-3.63, 1.92, 31.65], [-3.55, 4.09, 6.97], [-5.33, 5.12, 8.76], [-3.55, 4.09, 10.55], [-5.32, 5.12, 14.03], [-3.55, 4.09, 15.83], [-5.32, 5.12, 17.62], [-3.55, 4.09, 21.15], [-5.32, 5.12, 22.95], [-3.55, 4.09, 24.74], [-5.39, 5.01, 28.19], [-3.63, 4.04, 30.02], [-5.41, 5.01, 31.82], [-7.1, 4.09, 6.97], [-7.1, -4.09, 8.76], [-7.1, 4.09, 10.55], [-7.09, -4.09, 14.03], [-7.09, 4.09, 15.83], [-7.09, -4.09, 17.62], [-7.09, 4.09, 21.15], [-7.09, -4.09, 22.95], [-7.09, 4.09, 24.74], [-7.14, -4.25, 28.23], [-7.15, 3.98, 30.01], [-7.15, -4.27, 31.92], [-7.1, -2.05, 6.97], [-1.78, 5.12, 8.76], [-7.1, -2.05, 10.55], [-1.77, 5.12, 14.03], [-7.09, -2.05, 15.83], [-1.77, 5.12, 17.62], [-7.09, -2.05, 21.15], [-1.77, 5.12, 22.95], [-7.09, -2.05, 24.74], [-1.81, 4.98, 28.24], [-7.15, -2.24, 30.02], [-1.86, 4.98, 31.79], [-1.78, 7.17, 6.97], [-1.78, -1.02, 8.76], [-1.78, 7.16, 10.55], [-1.77, -1.02, 14.03], [-1.77, 7.17, 15.83], [-1.77, -1.02, 17.62], [-1.77, 7.17, 21.15], [-1.77, -1.02, 22.95], [-1.77, 7.17, 24.74], [-1.81, -1.16, 28.24], [-1.84, 7.02, 30.04], [-1.83, -1.2, 31.87], [-5.79, -1.21, 54.01], [-4.47, 5.45, 54.47], [-1.9, 7.84, 54.21], [-7.89, 2.48, 53.01], [-4.49, 5.43, 52.7], [-1.99, 7.56, 51.67], [-2.9, -2.11, 51.89], [-2.91, 4.91, 51.85], [-4.75, -0.22, 51.67], [-7.43, -0.7, 51.74], [-6.44, 1.74, 51.91], [-1.68, -1.19, 50.6], [-6.3, 0.34, 50.6], [-4.1, 3.89, 49.54], [-1.47, 4.48, 49.47], [-3.25, 6.47, 49.5], [-7.71, 0.87, 49.45], [-5.07, 1.39, 49.54], [-5.9, -1.19, 49.52], [-5.32, 2.91, 48.37], [-1.79, 5.98, 48.33], [-6.5, 1.88, 47.24], [-2.09, 7.51, 47.24], [-7.4, -0.66, 47.23], [-2.95, 4.95, 47.24], [-5.64, 4.44, 47.24], [-2.97, -2.2, 47.23], [-7.99, 2.4, 46.13], [-4.44, 5.47, 46.13], [-1.5, 4.45, 45.03], [-5.91, -1.18, 45.04], [-7.69, 0.85, 45.04], [-5.05, 1.38, 45.03], [-3.25, 6.5, 45.04], [-4.14, 3.92, 45.04], [-1.78, -1.19, 43.92], [-6.21, 0.35, 43.92], [-2.95, -2.22, 42.81], [-6.52, 1.88, 42.81], [-4.74, -0.15, 42.81], [-7.39, -0.68, 42.81], [-2.98, 4.95, 42.81], [-2.08, 7.53, 42.81], [-5.33, 2.91, 41.71], [-1.78, 5.98, 41.71], [-5.93, -1.18, 40.61], [-4.13, 3.94, 40.61], [-4.14, -3.25, 40.61], [-3.27, 6.49, 40.61], [-7.68, 0.87, 40.61], [-1.48, 4.43, 40.61], [-7.98, 2.4, 39.52], [-4.44, 5.46, 39.49], [-2.06, 7.5, 38.39], [-2.92, -2.23, 38.31], [-3.0, 4.93, 38.28], [-4.75, -0.14, 38.34], [-7.41, -0.71, 38.33], [-6.51, 1.9, 38.38], [-1.71, -1.15, 37.29], [-6.24, 0.38, 37.27], [-4.09, 3.91, 36.01], [-1.48, 4.37, 36.03], [-3.28, 6.64, 35.94], [-7.76, 0.86, 36.2], [-5.12, 1.31, 35.94], [-5.95, -1.14, 36.05], [-5.37, 2.95, 35.0], [-1.75, 5.92, 35.03], [-7.52, -0.1, 33.75], [-3.02, 5.42, 33.68], [-2.04, 0.18, 33.86], [-6.67, 3.4, 54.01], [-3.58, 0.84, 54.47], [-1.01, 3.23, 54.21], [-7.0, -2.12, 53.01], [-3.61, 0.82, 52.7], [-1.11, 2.96, 51.67], [-3.78, 2.49, 51.89], [-2.02, 0.3, 51.85], [-5.63, 4.38, 51.67], [-6.54, -5.31, 51.74], [-5.56, -2.86, 51.91], [-2.57, 3.41, 50.6], [-5.41, -4.27, 50.6], [-3.22, -0.72, 49.54], [-0.58, -0.13, 49.47], [-2.37, 1.86, 49.5], [-6.82, -3.73, 49.45], [-4.18, -3.22, 49.54], [-6.79, 3.41, 49.52], [-4.44, -1.7, 48.37], [-0.9, 1.37, 48.33], [-5.61, -2.73, 47.24], [-1.2, 2.9, 47.24], [-6.51, -5.27, 47.23], [-2.07, 0.34, 47.24], [-4.75, -0.17, 47.24], [-3.85, 2.41, 47.23], [-7.1, -2.21, 46.13], [-3.56, 0.86, 46.13], [-0.61, -0.16, 45.03], [-6.79, 3.43, 45.04], [-6.8, -3.76, 45.04], [-4.16, -3.23, 45.03], [-2.36, 1.89, 45.04], [-3.26, -0.69, 45.04], [-2.67, 3.42, 43.92], [-5.33, -4.26, 43.92], [-3.84, 2.39, 42.81], [-5.64, -2.73, 42.81], [-5.63, 4.46, 42.81], [-6.5, -5.29, 42.81], [-2.09, 0.34, 42.81], [-1.19, 2.92, 42.81], [-4.44, -1.7, 41.71], [-0.9, 1.37, 41.71], [-6.82, 3.42, 40.61], [-3.25, -0.67, 40.61], [-5.03, 1.36, 40.61], [-2.39, 1.89, 40.61], [-6.79, -3.74, 40.61], [-0.6, -0.18, 40.61], [-7.11, -2.21, 39.5], [-3.56, 0.86, 39.5], [-1.17, 2.91, 38.32], [-3.87, 2.35, 38.3], [-2.08, 0.37, 38.37], [-5.64, 4.5, 38.31], [-6.54, -5.28, 38.4], [-5.66, -2.7, 38.3], [-2.66, 3.36, 37.23], [-5.41, -4.28, 37.25], [-3.25, -0.62, 36.24], [-0.56, -0.15, 36.13], [-2.38, 1.92, 36.0], [-6.79, -3.79, 35.96], [-4.2, -3.31, 35.98], [-6.83, 3.41, 36.19], [-4.37, -1.63, 35.14], [-0.93, 1.28, 34.87], [-1.03, 2.76, 33.51], [-6.51, -5.28, 33.58], [-4.07, 2.04, 33.47]], "relaxed_positions_A": [[-3.55, -2.05, 6.97], [-5.33, -1.02, 8.76], [-3.55, -2.05, 10.55], [-5.32, -1.02, 14.03], [-3.55, -2.05, 15.83], [-5.32, -1.02, 17.62], [-3.55, -2.05, 21.15], [-5.32, -1.02, 22.95], [-3.55, -2.05, 24.74], [-5.36, -1.22, 28.19], [-3.57, -2.22, 30.01], [-5.39, -1.21, 31.77], [-5.32, 1.02, 6.97], [-7.1, 2.05, 8.76], [-5.32, 1.02, 10.55], [-7.09, 2.05, 14.03], [-5.32, 1.02, 15.83], [-7.09, 2.05, 17.62], [-5.32, 1.02, 21.15], [-7.09, 2.05, 22.95], [-5.32, 1.02, 24.74], [-7.12, 1.89, 28.17], [-5.44, 0.81, 29.99], [-7.13, 1.86, 31.8], [-1.78, 1.02, 6.97], [-3.55, 2.05, 8.76], [-1.78, 1.02, 10.55], [-3.55, 2.05, 14.03], [-1.77, 1.02, 15.83], [-3.55, 2.05, 17.62], [-1.77, 1.02, 21.15], [-3.55, 2.05, 22.95], [-1.77, 1.02, 24.74], [-3.56, 1.85, 28.3], [-1.76, 0.76, 30.1], [-3.65, 1.91, 31.64], [-3.55, 4.09, 6.97], [-5.33, 5.12, 8.76], [-3.55, 4.09, 10.55], [-5.32, 5.12, 14.03], [-3.55, 4.09, 15.83], [-5.32, 5.12, 17.62], [-3.55, 4.09, 21.15], [-5.32, 5.12, 22.95], [-3.55, 4.09, 24.74], [-5.37, 4.97, 28.19], [-3.59, 4.01, 29.98], [-5.34, 4.97, 31.81], [-7.1, 4.09, 6.97], [-7.1, -4.09, 8.76], [-7.1, 4.09, 10.55], [-7.09, -4.09, 14.03], [-7.09, 4.09, 15.83], [-7.09, -4.09, 17.62], [-7.09, 4.09, 21.15], [-7.09, -4.09, 22.95], [-7.09, 4.09, 24.74], [-7.13, -4.32, 28.27], [-7.09, 3.9, 30.02], [-7.13, -4.32, 31.87], [-7.1, -2.05, 6.97], [-1.78, 5.12, 8.76], [-7.1, -2.05, 10.55], [-1.77, 5.12, 14.03], [-7.09, -2.05, 15.83], [-1.77, 5.12, 17.62], [-7.09, -2.05, 21.15], [-1.77, 5.12, 22.95], [-7.09, -2.05, 24.74], [-1.78, 4.95, 28.17], [-7.14, -2.25, 29.99], [-1.79, 4.94, 31.73], [-1.78, 7.17, 6.97], [-1.78, -1.02, 8.76], [-1.78, 7.16, 10.55], [-1.77, -1.02, 14.03], [-1.77, 7.17, 15.83], [-1.77, -1.02, 17.62], [-1.77, 7.17, 21.15], [-1.77, -1.02, 22.95], [-1.77, 7.17, 24.74], [-1.8, -1.2, 28.21], [-1.79, 6.98, 29.98], [-1.78, -1.29, 31.83], [-5.77, -1.13, 54.02], [-4.45, 5.53, 54.48], [-1.88, 7.92, 54.22], [-7.87, 2.56, 53.02], [-4.48, 5.51, 52.72], [-1.98, 7.64, 51.68], [-2.88, -2.04, 51.9], [-2.89, 4.99, 51.87], [-4.73, -0.15, 51.68], [-7.41, -0.62, 51.75], [-6.43, 1.82, 51.92], [-1.66, -1.12, 50.61], [-6.28, 0.42, 50.62], [-4.09, 3.97, 49.55], [-1.45, 4.56, 49.48], [-3.23, 6.55, 49.51], [-7.69, 0.95, 49.46], [-5.05, 1.46, 49.56], [-5.88, -1.11, 49.54], [-5.3, 2.98, 48.38], [-1.77, 6.06, 48.34], [-6.48, 1.96, 47.25], [-2.07, 7.59, 47.25], [-7.38, -0.58, 47.25], [-2.94, 5.03, 47.25], [-5.62, 4.51, 47.25], [-2.95, -2.12, 47.25], [-7.97, 2.47, 46.15], [-4.43, 5.54, 46.15], [-1.48, 4.53, 45.05], [-5.89, -1.1, 45.05], [-7.67, 0.93, 45.05], [-5.03, 1.45, 45.05], [-3.23, 6.58, 45.05], [-4.13, 4.0, 45.05], [-1.77, -1.11, 43.93], [-6.2, 0.43, 43.93], [-2.94, -2.14, 42.82], [-6.5, 1.96, 42.82], [-4.72, -0.07, 42.82], [-7.37, -0.6, 42.82], [-2.96, 5.03, 42.82], [-2.06, 7.61, 42.82], [-5.31, 2.99, 41.72], [-1.77, 6.06, 41.72], [-5.91, -1.1, 40.62], [-4.12, 4.02, 40.62], [-4.13, -3.17, 40.62], [-3.26, 6.57, 40.62], [-7.66, 0.95, 40.62], [-1.47, 4.51, 40.62], [-7.96, 2.48, 39.52], [-4.43, 5.54, 39.48], [-2.05, 7.6, 38.46], [-2.89, -2.13, 38.38], [-2.99, 4.98, 38.33], [-4.77, -0.03, 38.38], [-7.36, -0.63, 38.37], [-6.5, 1.96, 38.4], [-1.68, -1.06, 37.34], [-6.24, 0.45, 37.25], [-4.08, 3.94, 36.05], [-1.49, 4.47, 36.08], [-3.28, 6.7, 36.13], [-7.79, 0.91, 36.27], [-5.14, 1.38, 35.93], [-5.88, -1.06, 36.08], [-5.33, 3.02, 34.97], [-1.83, 6.0, 35.04], [-7.55, -0.02, 33.85], [-3.2, 5.61, 33.89], [-2.15, 0.18, 34.03], [-6.66, 3.48, 54.02], [-3.57, 0.92, 54.48], [-1.0, 3.31, 54.22], [-6.98, -2.05, 53.02], [-3.59, 0.9, 52.72], [-1.09, 3.04, 51.68], [-3.77, 2.57, 51.9], [-2.01, 0.38, 51.87], [-5.62, 4.46, 51.68], [-6.53, -5.23, 51.75], [-5.54, -2.79, 51.92], [-2.55, 3.49, 50.61], [-5.4, -4.19, 50.62], [-3.2, -0.64, 49.55], [-0.57, -0.05, 49.48], [-2.35, 1.94, 49.51], [-6.81, -3.66, 49.46], [-4.17, -3.14, 49.56], [-6.77, 3.49, 49.54], [-4.42, -1.62, 48.38], [-0.89, 1.45, 48.34], [-5.6, -2.65, 47.25], [-1.19, 2.98, 47.25], [-6.5, -5.19, 47.25], [-2.05, 0.42, 47.25], [-4.73, -0.09, 47.25], [-3.84, 2.49, 47.25], [-7.08, -2.13, 46.15], [-3.54, 0.94, 46.15], [-0.6, -0.08, 45.05], [-6.78, 3.51, 45.05], [-6.79, -3.68, 45.05], [-4.14, -3.15, 45.05], [-2.34, 1.97, 45.05], [-3.24, -0.61, 45.05], [-2.65, 3.5, 43.93], [-5.31, -4.18, 43.93], [-3.82, 2.47, 42.82], [-5.62, -2.65, 42.82], [-5.61, 4.53, 42.82], [-6.48, -5.21, 42.82], [-2.07, 0.42, 42.82], [-1.18, 3.0, 42.82], [-4.43, -1.62, 41.72], [-0.88, 1.45, 41.72], [-6.8, 3.5, 40.62], [-3.23, -0.59, 40.62], [-5.01, 1.44, 40.62], [-2.37, 1.97, 40.62], [-6.78, -3.66, 40.62], [-0.58, -0.1, 40.62], [-7.09, -2.14, 39.5], [-3.55, 0.94, 39.5], [-1.17, 3.0, 38.36], [-3.82, 2.43, 38.33], [-2.06, 0.44, 38.44], [-5.64, 4.6, 38.33], [-6.49, -5.21, 38.42], [-5.66, -2.66, 38.31], [-2.64, 3.44, 37.23], [-5.4, -4.21, 37.21], [-3.26, -0.55, 36.39], [-0.55, -0.06, 36.2], [-2.35, 1.98, 36.05], [-6.78, -3.76, 35.96], [-4.21, -3.23, 35.98], [-6.77, 3.47, 36.21], [-4.27, -1.52, 35.18], [-0.96, 1.31, 34.85], [-1.06, 2.73, 33.53], [-6.59, -5.34, 33.61], [-4.1, 2.08, 33.48]], "largest_force_eV_per_A": 0.036}, "notes_on_the_results": {"warnings": ["Alone, the slab of TeO₃ carries a field, by which its bare levels were moved 0.18 eV.", "Alone, the slab of TeO₃ has states deep in its gap, as a face that isn't fully reconstructed does. Its bare levels, the dipole and the work may therefore be far from a real surface's, and so may the line-up where the crystals hardly bond.", "In r²SCAN's narrower gaps the two crystals' bands overlap, so charge that passes between them may make the offsets too small.", "The joined cell has rearranged, moving an atom of O in TeO₃ by 2.6 Å, and another search could end elsewhere.", "Alone, the slab of TeO₃ has rearranged, moving an atom of O by 1.6 Å. Its bare levels are that slab's, and the work is measured against it."]}, "run_times": ["structure search with the learned potential PET-MAD and D3 (228 atoms): 1,095 s on 16 vCPUs (Intel Xeon).", "r²SCAN+rVV10 potentials and edges of a bulk crystal in our DFT code, 2 runs (6 to 8 atoms): 4 to 7 s each on 16 vCPUs (AMD EPYC, Intel Xeon).", "HSE06 band edges of a bulk crystal in our DFT code, 2 runs (6 to 8 atoms): 11 to 31 s each on 16 vCPUs (AMD EPYC, Intel Xeon).", "r²SCAN+rVV10 relaxation of a slab in our DFT code, 3 runs (84 to 228 atoms): 87 to 1,250 s each on 16 vCPUs (AMD EPYC, Intel Xeon).", "r²SCAN+rVV10 single point of a slab in our DFT code (228 atoms): 538 s on 60 vCPUs (AMD EPYC).", "r²SCAN+rVV10 single point of a slab in our DFT code, 2 runs (84 to 144 atoms): 107 to 237 s each on 16 vCPUs (AMD EPYC)."]}